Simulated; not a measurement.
{"material": "amorphous Si₅₁La₄₁Al₈ oxynitride with 9% N", "family": "silicate, aluminate and oxynitride glasses", "design": {"Al": 8, "Mg": 0, "Sr": 0, "La": 41, "Y": 0, "Sc": 0, "Ta": 0, "Ti": 0, "nitrogen": 9}, "nominal_atomic_percent": {"Si": 19.03, "La": 15.3, "Al": 2.99, "O": 57.04, "N": 5.64}, "method": "One small cell of this glass, which a learned potential quenched from the melt. r²SCAN in the DFT code relaxed the atoms without spin, in a cell whose volume the potential had set, and HSE06 was run on the result. A gap lies between a cell's highest filled and lowest empty levels at Γ, so tail and defect states count. The formation energy is from the elements' crystals and O₂ and N₂ molecules, with no correction. The quench is many orders of magnitude faster than any real melt's, and the glass has no hydrogen or pores, so a deposited film may be denser or lighter. This composition may crystallise, unmix or lose nitrogen when it is really melted.", "check_against_measurements": "None of these values has been checked against measurements.", "atoms_in_the_cell": {"Al": 3, "La": 12, "N": 5, "O": 45, "Si": 15}, "shows_crystalline_order": false, "formation_energy_ev_per_atom": -3.104, "r2scan_gap_ev": 3.353, "hse06_gap_ev": 4.661, "relaxation": {"converged": true, "steps": 15, "energy_change_ev": -0.233, "largest_force_left_ev_per_angstrom": 0.034}, "structure_from_the_learned_potential": {"cubic_cell_side_angstrom": 10.474, "positions_angstrom": {"Al": [[1.52, 3.844, 2.609], [6.576, 5.558, 7.08], [3.151, 1.574, 8.691]], "La": [[3.967, 7.815, 8.697], [6.601, 4.937, 0.672], [10.019, 8.829, 6.894], [6.777, 1.207, 2.55], [4.578, 2.691, 5.593], [0.669, 5.292, 8.088], [0.011, 6.9, 1.43], [5.948, 8.662, 5.72], [8.868, 1.513, 9.713], [2.332, 6.74, 4.779], [10.308, 1.611, 4.489], [9.057, 5.604, 4.762]], "N": [[6.707, 10.394, 0.31], [7.058, 1.162, 8.329], [8.945, 1.701, 6.449], [7.895, 2.82, 1.08], [6.014, 7.531, 0.852]], "O": [[4.636, 1.449, 9.578], [10.076, 9.975, 9.142], [9.179, 7.86, 3.887], [9.56, 3.463, 8.487], [0.064, 3.034, 2.032], [8.87, 5.214, 1.982], [7.111, 5.655, 8.915], [1.12, 10.264, 5.744], [3.233, 0.953, 7.016], [6.026, 4.861, 2.852], [1.771, 8.774, 8.432], [5.21, 4.293, 7.367], [7.806, 4.287, 6.565], [1.381, 9.123, 0.543], [3.855, 8.967, 1.715], [2.163, 2.602, 3.756], [9.11, 0.076, 3.198], [3.404, 0.471, 4.603], [9.643, 6.502, 9.514], [2.971, 5.801, 7.599], [2.705, 3.938, 1.34], [8.473, 8.591, 1.483], [6.276, 1.166, 5.618], [5.229, 9.619, 8.465], [3.427, 8.804, 6.065], [6.569, 6.075, 5.176], [2.884, 3.289, 8.243], [10.335, 3.94, 6.044], [4.882, 7.23, 3.528], [4.598, 1.895, 2.959], [4.129, 4.992, 4.741], [6.865, 9.321, 3.488], [8.603, 3.184, 3.712], [7.879, 9.749, 6.426], [1.713, 5.899, 10.303], [1.836, 0.812, 9.521], [2.228, 0.424, 2.28], [1.639, 8.241, 2.934], [3.705, 6.362, 1.468], [4.199, 5.018, 9.797], [7.733, 8.245, 9.435], [0.518, 6.777, 6.152], [8.387, 6.941, 7.161], [5.504, 7.018, 7.279], [1.027, 5.41, 3.251]], "Si": [[3.858, 4.584, 8.209], [8.428, 9.064, 3.105], [4.724, 7.584, 1.882], [2.268, 9.306, 1.923], [7.492, 0.864, 6.723], [1.17, 9.824, 9.513], [5.875, 0.405, 9.3], [9.07, 3.307, 6.922], [2.731, 10.274, 5.96], [8.228, 6.847, 8.792], [3.012, 5.253, 0.504], [7.137, 8.746, 0.416], [5.423, 5.699, 4.059], [3.125, 1.357, 3.25], [8.978, 3.563, 2.155]]}}, "structure_relaxed_by_dft": {"cubic_cell_side_angstrom": 10.474, "positions_angstrom": {"Al": [[1.485, 3.884, 2.548], [6.584, 5.542, 7.062], [3.164, 1.583, 8.764]], "La": [[4.041, 7.828, 8.797], [6.584, 4.821, 0.627], [10.077, 8.806, 7.09], [6.644, 1.075, 2.441], [4.674, 2.598, 5.716], [0.674, 5.211, 8.108], [0.004, 6.945, 1.444], [6.012, 8.616, 5.787], [8.917, 1.513, 9.788], [2.347, 6.752, 4.839], [10.268, 1.532, 4.452], [9.07, 5.589, 4.763]], "N": [[6.696, 10.368, 0.251], [7.085, 1.203, 8.304], [8.979, 1.693, 6.404], [7.857, 2.757, 1.141], [5.977, 7.531, 0.812]], "O": [[4.677, 1.44, 9.593], [10.131, 9.945, 9.292], [9.215, 7.788, 3.708], [9.49, 3.445, 8.505], [0.094, 3.123, 1.761], [8.845, 5.223, 1.772], [7.186, 5.599, 8.913], [1.102, 10.231, 5.848], [3.252, 0.903, 7.118], [5.976, 4.847, 2.799], [1.865, 8.869, 8.476], [5.213, 4.28, 7.417], [7.769, 4.229, 6.531], [1.528, 9.102, 0.589], [3.947, 9.081, 1.878], [2.027, 2.634, 3.726], [9.028, 0.045, 3.14], [3.324, 0.593, 4.707], [9.709, 6.692, 9.272], [2.955, 5.801, 7.603], [2.846, 4.037, 1.462], [8.451, 8.583, 1.397], [6.339, 1.106, 5.592], [5.272, 9.635, 8.376], [3.448, 8.817, 6.024], [6.529, 6.035, 5.141], [2.901, 3.288, 8.266], [10.315, 3.985, 6.111], [4.805, 7.151, 3.494], [4.537, 1.95, 3.035], [4.114, 4.935, 4.754], [6.848, 9.221, 3.466], [8.849, 3.343, 3.676], [7.946, 9.727, 6.461], [1.592, 5.761, 10.35], [1.84, 0.876, 9.625], [2.196, 0.44, 2.362], [1.664, 8.265, 2.997], [3.558, 6.604, 1.299], [4.168, 5.057, 9.807], [7.665, 8.228, 9.357], [0.508, 6.78, 6.186], [8.226, 6.934, 7.061], [5.479, 6.976, 7.312], [0.961, 5.427, 3.244]], "Si": [[3.849, 4.603, 8.218], [8.397, 9.008, 3.037], [4.718, 7.625, 1.884], [2.333, 9.326, 2.009], [7.555, 0.842, 6.721], [1.24, 9.857, 9.595], [5.906, 0.408, 9.241], [9.053, 3.288, 6.931], [2.712, 10.267, 6.035], [8.198, 6.85, 8.702], [2.988, 5.303, 0.518], [7.117, 8.716, 0.355], [5.381, 5.646, 4.034], [3.059, 1.423, 3.322], [9.018, 3.588, 2.058]]}}, "run_times": ["a learned potential's quench at 7 K/ps in LAMMPS, 4 melts to a run, 4 runs (399 to 402 atoms): 3,292 to 3,603 s each on 4 vCPUs (AMD EPYC).", "a learned potential's quench of 6 small cells in LAMMPS (78 atoms): 180 s on 4 vCPUs (AMD EPYC).", "r²SCAN relaxation, 6 runs (78 to 83 atoms): 38 to 142 s each on 16 vCPUs (Intel Xeon).", "r²SCAN single point, 6 runs (78 to 83 atoms): 6 to 15 s each on 16 vCPUs (AMD EPYC, Intel Xeon).", "HSE06 single point, 6 runs (78 to 83 atoms): 23 to 36 s each on 16 vCPUs (Intel Xeon)."]}